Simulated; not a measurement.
{"property": "cleavage", "host": "SiO2", "host_structure": "α-quartz", "plane": "(1 1 -2 0)", "series": ["The cleavage of α-quartz SiO2", "The cleavage of α-quartz crystals on (1 1 -2 0)"], "definition": "The work of separation is the energy to part the crystal at a cut, per unit area, and so is the sum of the two new faces' energies. The rigid one moves the two sides apart with no atom relaxed, and the traction is its slope with the opening. The rigid values are those of the cut that is given, which of those that were tried is the weakest rigidly, without spin. The relaxed ones are those of the slab's own cut, which relaxes lower, and to which any reconstruction, or start that names no cut, belongs. The lowest work also counts any wider cell that was searched. Griffith's toughness is the stress intensity at which a sharp mode-I crack on this plane releases the lowest work, by anisotropic elasticity in plane strain. It is given as a range over the directions of the crack's front. It leaves out lattice trapping and plastic flow, so a ductile metal's real toughness is far higher. The z axis is the plane's normal, so a slab's upper face is (1 1 -2 0).", "method": "r²SCAN in VASP 6.6.1 (a patched build), on 63 atoms that are 17.2 Å thick, in a cell of 5.41 × 8.51 Å, with about 12.5 Å of vacuum once they're apart. The learned potential PET-MAD ranked 21 cuts of the plane's own cell, and searched the lowest for other forms, in 154 relaxations from shakes and bursts of heat. No wider cell was searched. r²SCAN then relaxed the starts that are listed, and every value and structure here is DFT's. No atom was added or removed, and a reconstruction of a longer period would be missed. Forms in which N or O pairs as in a molecule were left out, where there was any other. Proposed forms in which a layer peels off were left out, since in a metastable crystal they begin another phase. So were clean faces on which the search's heat or hard shakes had put an atom on another element's site, or sunk one metal below another, which takes diffusion. The slab's middle, with 16 of its atoms, was held as in the crystal. The rest was relaxed on 6 k-points, and the energy is on 12 k-points, with Gaussian smearing of 0.07 eV and, where its faces differ, a dipole correction. A relaxation had that only if the slab has a gap and its two vacuum levels differ by over 1 eV. The closed cell has the same points in the plane, and its cut was opened by lengthening its third vector. All values are from plane waves to 600 eV and the PAW datasets Si and O_GW_new. Stresses were corrected for the basis's Pulay stress. Moments, parallel on each face, were tried on the atoms that lose bonds, in the rigid cut and in any low slab with a gap under 0.6 eV. A magnetic state is given if it's over 4 meV lower, so where moments are just setting in, a traction can be too high by a few per cent of the peak. PBEsol and r²SCAN+rVV10 repeated the key energies, and the traction at r²SCAN's peak, as single points on its structures, strained to their own lattices, but for r²SCAN+rVV10, which is on r²SCAN's. HSE06 repeated the relaxed work on the unstrained structures and 6 k-points, with r²SCAN's change to the finer mesh added. The other functionals had the starting moments of r²SCAN's magnetic states, and tried no others. Bader's charges are from critic2. Neighbours are listed out to 1.97 Å, or to 1.22 times the nearest one's distance if that is more, and gaps are those on the k-mesh. There is no spin–orbit coupling, zero-point motion or temperature.", "known_errors": "On the cases calculated so far, the main method missed its check against published measurements, most of them taken from abstracts or at second hand: Griffith's toughness was off by 31% (0.18 MPa√m) at the median of 37 measured planes of brittle crystals, and too low in 25, and the order was right in 92% of the pairs whose measurements differ by over 30%. The plane of lowest toughness was one that is seen to cleave most readily in 36 of 47 crystals. In a sample of planes, a finer k-mesh or a thicker slab moved the work by under 1%, but by 3% where a face reconstructs deeply. Single points in a second code, our DFT code, on the same structures gave most works within 2%, and all within about 4%. With dispersion a slab still attracts its images: twice the vacuum raised such functionals' works by up to 0.013 J/m², which is 3% of a layered crystal's. A harder search of the wider cells was then added wherever a wider form competes, except in metallic elements, but such a plane may have a still lower one. The traction is that of the cut of the lowest rigid work, and on the learned potential another cut's peak is over 10% lower in 4% of planes.", "doubts": ["Some of these results are doubtful; see the notes after them."], "rigid_work_of_separation_J_per_m2": {"r2SCAN": 7.6, "PBEsol": 7.07, "r2SCAN+rVV10": 7.84}, "relaxed_work_of_separation_J_per_m2": {"r2SCAN": 3.03, "PBEsol": 2.61, "r2SCAN+rVV10": 3.19, "HSE06": 2.94}, "agreement_on_the_lowest_work": "The methods span 0.58 J/m², or 20% of their mean size.", "peak_traction_GPa": {"r2SCAN": 55.0, "PBEsol": 50.9, "r2SCAN+rVV10": 55.6}, "agreement_on_the_traction": "The methods span 4.7 GPa, or 9% of their mean size.", "opening_at_the_peak_r2SCAN_ang": 0.56, "Griffith_toughness_r2SCAN_MPa_sqrt_m": [0.482, 0.551], "stiffness_along_the_normal_r2SCAN_GPa": 85, "cut": {"bonds_broken_in_the_cell": "4 Si–O of 1.61 Å", "outermost_atoms": "1 O on both faces", "shape": "the sides interlock by 1.05 Å", "bonds_broken_per_nm2": 8.7, "rigid_work_per_broken_bond_r2SCAN_eV": 5.46}, "perfect_crystal_r2SCAN": {"space_group": "P3_121 (152)", "conventional_cell_to_which_the_indices_refer": {"a_ang": 4.915, "c_ang": 5.412, "gamma": 120.0}, "gap_eV": 6.62, "atoms": [{"element": "O", "neighbours_ang": "2 Si at 1.615", "bader_charge_e": -1.63}, {"element": "Si", "neighbours_ang": "4 O at 1.615", "bader_charge_e": 3.27}]}, "rigid_opening_r2SCAN": {"columns": ["opening_ang", "energy_J_per_m2", "traction_GPa", "gap_eV", "largest_moment_muB"], "rows": ["0 | 0.0 | 0.0 | 6.62 | –", "0.15 | 0.255 | 31.0 | 6.41 | –", "0.3 | 0.854 | 47.0 | 6.02 | –", "0.45 | 1.618 | 53.8 | 5.45 | –", "0.56 | 2.219 | 55.0 | 4.94 | –", "0.6 | 2.439 | 54.9 | 4.73 | –", "0.8 | 3.506 | 51.1 | 3.65 | –", "1.05 | 4.681 | 42.6 | 2.41 | –", "1.4 | 5.934 | 29.2 | 1.18 | –", "1.9 | 6.964 | 12.7 | 0.22 | 0.18", "2.6 | 7.4 | 2.72 | 0.42 | 0.4", "3.6 | 7.523 | 0.47 | 0.17 | 0.47", "apart | 7.599 | – | 0.0 | 0.49"]}, "starts_on_the_coarser_mesh_r2SCAN": [{"start": "the rigid cut", "work_J_per_m2": 5.33}, {"start": "the rigid cut", "cut": {"bonds_broken_in_the_cell": "4 Si–O of 1.61 Å", "outermost_atoms": "1 O on both faces", "shape": "the sides interlock by 1.05 Å"}, "work_J_per_m2": 3.74}, {"start": "the potential's lowest", "work_J_per_m2": 3.03, "ended": "as the one given"}, {"start": "the potential's lowest", "cut": {"bonds_broken_in_the_cell": "4 Si–O of 1.61 Å", "outermost_atoms": "1 O on both faces", "shape": "the sides interlock by 1.05 Å"}, "work_J_per_m2": 3.12}, {"start": "a shake of the best", "work_J_per_m2": 3.03}], "relaxed_slab_r2SCAN": {"its_own_cut": {"bonds_broken_in_the_cell": "4 Si–O of 1.62 Å", "outermost_atoms": "2 O on both faces", "shape": "the sides interlock by 1.41 Å"}, "slab_gap_eV": 5.76, "ionisation_energy_of_the_highest_filled_level_which_may_be_a_surface_state_eV": {"upper_face": 8.28, "lower_face": 7.92}, "outermost_atoms_of_the_upper_face": [{"element": "O", "depth_ang": 0.0, "moved_outwards_ang": -1.23, "moved_sideways_ang": 2.23, "neighbours_ang": "2 Si at 1.670", "bader_charge_e": -1.6}, {"element": "O", "depth_ang": 0.53, "moved_outwards_ang": -1.76, "moved_sideways_ang": 1.81, "neighbours_ang": "1 Si at 1.650, 1 Si at 1.661", "bader_charge_e": -1.62}, {"element": "O", "depth_ang": 0.79, "moved_outwards_ang": -0.15, "moved_sideways_ang": 0.89, "neighbours_ang": "1 Si at 1.640, 1 Si at 1.653", "bader_charge_e": -1.62}, {"element": "Si", "depth_ang": 0.82, "moved_outwards_ang": -1.12, "moved_sideways_ang": 1.26, "neighbours_ang": "2 O at 1.645, 1 O at 1.655, 1 O at 1.669", "bader_charge_e": 3.22}, {"element": "O", "depth_ang": 1.34, "moved_outwards_ang": -0.11, "moved_sideways_ang": 0.37, "neighbours_ang": "2 Si at 1.632", "bader_charge_e": -1.62}], "outermost_atoms_of_the_lower_face": [{"element": "O", "depth_ang": 0.0, "moved_outwards_ang": -0.76, "moved_sideways_ang": 1.77, "neighbours_ang": "2 Si at 1.671", "bader_charge_e": -1.59}, {"element": "Si", "depth_ang": 1.2, "moved_outwards_ang": -0.49, "moved_sideways_ang": 1.01, "neighbours_ang": "1 O at 1.595, 1 O at 1.620, 1 O at 1.646, 1 O at 1.671", "bader_charge_e": 3.22}, {"element": "O", "depth_ang": 1.35, "moved_outwards_ang": -0.12, "moved_sideways_ang": 0.72, "neighbours_ang": "1 Si at 1.595, 1 Si at 1.667", "bader_charge_e": -1.62}, {"element": "O", "depth_ang": 1.64, "moved_outwards_ang": 0.05, "moved_sideways_ang": 0.14, "neighbours_ang": "1 Si at 1.620, 1 Si at 1.670", "bader_charge_e": -1.61}, {"element": "O", "depth_ang": 2.36, "moved_outwards_ang": -1.13, "moved_sideways_ang": 1.66, "neighbours_ang": "2 Si at 1.646", "bader_charge_e": -1.65}], "structure": {"cell_ang": [[5.412, 0.0, 0.0], [0.0, 8.512, 0.0], [0.0, 0.0, 31.1]], "atoms_ang": ["O -0.650 3.151 8.364", "O -2.705 4.247 9.370", "O -4.760 -3.173 8.362", "O -2.705 4.246 7.012", "Si 0.000 4.247 9.439", "O -4.711 3.175 10.432", "O -0.700 5.322 10.430", "Si -2.237 3.178 8.209", "Si -3.172 5.315 8.209", "O -1.146 7.910 10.674", "O -4.265 9.101 10.675", "O -3.071 1.862 8.656", "O -2.340 6.631 8.654", "Si -0.001 8.508 11.654", "O -4.826 7.376 12.638", "O -0.587 9.639 12.639", "Si -1.794 6.508 10.227", "Si -3.616 10.502 10.229", "O -1.170 12.148 13.159", "O -4.238 13.386 13.163", "O -3.074 6.185 11.154", "O -2.335 10.826 11.154", "Si 0.000 12.768 14.090", "O -4.779 11.619 15.028", "O -0.633 13.918 15.028", "Si -1.769 10.737 12.655", "Si -3.641 14.794 12.653", "O -1.171 16.417 15.613", "O -4.241 17.632 15.613", "O -2.975 10.269 13.622", "O -2.437 15.268 13.622", "Si 0.000 17.025 16.548", "O -4.779 15.875 17.485", "O -0.633 18.174 17.485", "Si -1.804 15.031 15.086", "Si -3.608 19.018 15.086", "O -1.217 20.701 18.029", "O -4.269 21.893 18.044", "O -2.975 14.525 16.079", "O -2.437 19.524 16.079", "Si -0.036 21.286 18.968", "O -4.806 20.044 19.780", "O -0.722 22.418 19.895", "Si -1.804 19.287 17.543", "Si -3.608 23.274 17.543", "O -0.739 25.078 20.084", "O -4.042 26.434 20.897", "O -2.956 18.706 18.524", "O -2.563 23.802 18.672", "Si 0.036 25.650 21.387", "O -4.850 24.387 22.261", "O -0.981 26.550 22.292", "Si -1.646 23.736 19.999", "Si -3.485 27.648 19.980", "O -0.321 28.940 22.838", "O -4.045 30.319 21.382", "O -2.425 23.762 21.441", "O -2.168 28.287 20.735", "Si 1.224 29.488 22.805", "O -2.989 28.394 23.099", "O 1.592 30.893 23.628", "Si -1.595 28.061 22.258", "Si -3.751 31.726 22.182"]}}, "notes_on_the_results": {"doubts": ["From either of two starts, a single point for PBEsol's value kept under half the moments of the state that it repeats, so it may be another magnetic state's.", "The clean slab's relaxation reaches its held middle, whose bonds changed by up to 0.6% and whose forces reach 0.6 eV/Å. So a thicker slab may give a lower work.", "Atoms over 2 Å below the clean slab's faces moved by up to 1.0 Å, which in a metastable crystal may begin another phase. Part of the gain would then be the crystal's, and grow with the slab's thickness.", "Even in the plane's own cell, the clean faces are a reconstruction that the search found, and which may need heat to form. Relaxed as they were cut, their work without spin is 0.71 J/m², or 23%, higher.", "The cut's two faces differ, and charge or a field can pass between them through so thin a slab. The work may then depend on its thickness. The rigid cut has no gap, as is usual for a polar cut, whose work may be much lower with a stepped cut in a larger cell than was searched."]}, "run_times": ["r²SCAN relaxation of the crystal, in VASP (9 atoms): 170 s on 32 vCPUs (AMD EPYC).", "a search of cuts and their faces on the learned potential PET-MAD (63 atoms): 1,241 s on 16 vCPUs (AMD EPYC).", "r²SCAN relaxation of a slab, in VASP, 4 runs (63 atoms): 2,293 to 25,371 s each on 32 vCPUs (AMD EPYC, Intel Xeon).", "r²SCAN relaxation of a slab, from a shake, in VASP (63 atoms): 5,079 s on 32 vCPUs (Intel Xeon).", "r²SCAN single point of a slab, in VASP, 5 runs (63 atoms): 457 to 16,992 s each on 32 vCPUs (AMD EPYC, Intel Xeon).", "r²SCAN single point of the closed cell, in VASP, 2 runs (63 atoms): 233 to 286 s each on 32 vCPUs (AMD EPYC, Intel Xeon).", "r²SCAN single point of a partly opened cut, in VASP, 11 runs (63 atoms): 344 to 7,131 s each on 32 vCPUs (AMD EPYC, Intel Xeon).", "PBEsol relaxation of the crystal, in VASP (9 atoms): 65 s on 32 vCPUs (AMD EPYC).", "PBEsol single point of the closed cell, in VASP (63 atoms): 223 s on 32 vCPUs (AMD EPYC).", "PBEsol single point of a slab, in VASP, 3 runs (63 atoms): 915 to 13,170 s each on 32 vCPUs (AMD EPYC, Intel Xeon).", "PBEsol single point of a partly opened cut, in VASP (63 atoms): 277 s on 32 vCPUs (AMD EPYC).", "r²SCAN+rVV10 single point of the closed cell, in VASP (63 atoms): 319 s on 32 vCPUs (AMD EPYC).", "r²SCAN+rVV10 single point of a slab, in VASP, 3 runs (63 atoms): 1,095 to 15,553 s each on 32 vCPUs (AMD EPYC, Intel Xeon).", "r²SCAN+rVV10 single point of a partly opened cut, in VASP (63 atoms): 586 s on 32 vCPUs (AMD EPYC).", "HSE06 single point of the closed cell, in VASP (63 atoms): 2,304 s on 32 vCPUs (AMD EPYC).", "HSE06 single point of a slab, in VASP (63 atoms): 6,540 s on 32 vCPUs (AMD EPYC).", "r²SCAN phonons and stiffness of the unstrained crystal, in VASP (36 atoms): 1,230 s on 32 vCPUs (AMD EPYC)."]}